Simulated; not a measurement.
{"property": "nucleation of a metal on a surface: a small cluster, flat against heaped", "metal": "Rh", "atoms": 4, "substrate": "Pt(111)", "series": ["Rh clusters on Pt(111), by the number of atoms", "Clusters of 4 atoms on Pt(111), by the metal", "Clusters of 4 Rh atoms, by the substrate"], "slab": "The slab was cut from the bulk crystal, and its lowest 32 atoms are held. Its cell has 64 atoms.", "method": "Plane-wave PAW DFT, with a dipole correction, a 3×3 k-mesh and 0.15 eV of Gaussian smearing, from which the energies are extrapolated to none. r²SCAN+rVV10 (cutoff 570 eV) chose the structures. RPBE (420 eV) and PBEsol (420 eV) relaxed those again wherever they give a value, with no wider search. Each of these has its own lattice constant. In the DFT code each final energy had a search for lower electronic states with collinear spins, which doesn't try every magnetic order. There is no spin–orbit, zero-point or thermal term, and no vibrations were calculated. The free atom is in each method's lowest state, which needn't be the real atom's.", "search": "The learned potentials PET-MAD-S v1.6.0 and PET-OMat-S v1.0.0 (with D3) relaxed 200 random, grown and altered starts, and any that split or came within 4.3 Å of its periodic image was dropped. r²SCAN+rVV10 at 450 eV on a 2×2 k-mesh shifted off Γ began to relax 12 of their low structures, and went on with 5, of which 3 had the full settings. A potential also chose some of the relaxations' steps, but every structure here ends on DFT's own forces (at most 0.06 eV/Å, or 0.08 in the other relaxed methods).", "definitions": "A cluster is heaped if an atom sits on top of others, or stands over 1.2 Å above one and clearly further from the slab, so an upright one counts. Any other is called flat, and can be tilted, puckered or even three-dimensional. Either may be a saddle. One under which a bond of the slab has parted counts apart, as reacted. Reactions, alloying and defects weren't searched for. But for their difference, the energies are of the lower of flat and heaped, and a positive binding is a gain.", "known_errors": "This method missed our own marks against measurements. In r²SCAN+rVV10, dimers' binding on metals had a median error of 47% (0.09 eV; always guessing the measured median gives 34%), too strong in 6 of 14, with the right sign in 10 of 11 changes over 0.1 eV. Lone atoms' binding, nearly all on metals, had a median error of 26% (0.53 eV; always guessing the measured median gives 15%), too strong in 21 of 26, with the right sign in 48 of 62 changes over 0.1 eV. Whether the flat cluster of six is the lower gave the observed wetting in 50 of 59 pairs, and wrongly said 'wets' in 9 and 'does not wet' in 0, while guessing that metals alone are wetted gets 50. No nitride, silica or passivated face was among these. A search of twice the effort from another seed, on 25 random pairs of this sort, ended over 0.1 eV lower for 8 of 129 structures and as much higher for 1 (by at most 1.2 eV, or 11% of that one's binding against free atoms). It found 6 forms that the first hadn't, and missed 3. With a denser mesh (and a metal one layer thicker) or a wider sheet, the binding per atom of 12 clusters of four against free atoms moved by at most 0.09 eV (2%). Heaped less flat moved by at most 0.11 eV (10% of its mean size), but for one case whose new search missed the lowest heap, by 2.0 eV.", "doubts": ["Some of these results are doubtful; see the notes after them."], "energies_eV": {"heaped less flat, for the whole cluster (positive if flat is lower)": {"r²SCAN+rVV10": 1.23, "RPBE": 0.69, "PBEsol": 0.89}, "binding per atom, against lone adatoms": {"r²SCAN+rVV10": 0.62, "RPBE": 0.46, "PBEsol": 0.66}, "binding of the last atom, against a lone adatom": {"r²SCAN+rVV10": 0.82, "RPBE": 0.62, "PBEsol": 0.94}, "energy per atom over the bulk metal": {"r²SCAN+rVV10": 1.01, "RPBE": 0.92, "PBEsol": 1.22}, "binding per atom, against free atoms": {"r²SCAN+rVV10": 4.78, "RPBE": 4.06, "PBEsol": 5.46}, "binding against two clusters, of 2 and 2 atoms": {"r²SCAN+rVV10": 1.05, "RPBE": 0.79, "PBEsol": 1.18}}, "agreement_on_the_sign": {"heaped less flat, for the whole cluster (positive if flat is lower)": "all 3 methods agree", "binding per atom, against lone adatoms": "all 3 methods agree"}, "changes_of_form": ["The methods' values for the heaped cluster are of unlike magnetic states, whose atoms' moments sum to 5.8 μB in r²SCAN+rVV10, 1.6 μB in RPBE and 1.0 μB in PBEsol."], "structures_in_r²SCAN+rVV10": {"surface_cell_ang": [[11.1, 0.0], [5.55, 9.62]], "flat": {"shape": "planar", "raised_atoms": 0, "distances_between_neighbours_ang": [2.56, 2.56, 2.59, 2.6, 2.61], "each_atom's_nearest_in_the_slab_ang": ["Pt 2.61, Pt 2.62, Pt 2.66", "Pt 2.62, Pt 2.62, Pt 2.66", "Pt 2.58, Pt 2.58, Pt 2.68", "Pt 2.60, Pt 2.61, Pt 2.62"], "heights_over_the_clean_slab's_highest_atom_but_H_ang": [2.0, 2.01, 2.03, 2.01], "largest_move_of_a_slab_atom_but_H_ang": 0.15, "bader_charge_e": 0.64, "atoms'_Hirshfeld_moments_muB": [1.4, 1.5, 1.4, 1.4], "moment_of_the_cell_muB": 15.7, "work_function_eV": 4.73, "binding_within_the_cluster_lifted_off_and_frozen_eV": 8.11, "binding_of_that_frozen_cluster_to_the_slab_eV": 11.01, "distance_to_its_periodic_image_ang": 7.6, "atoms_from_its_middle_ang": ["Rh -1.29 -0.01 -0.01", "Rh 1.29 -0.01 0.00", "Rh 0.00 2.25 0.02", "Rh 0.00 -2.22 0.00"], "nearest_slab_atoms_ang": ["Pt -1.50 1.72 -2.02", "Pt 1.51 1.72 -2.01", "Pt -1.46 -3.17 -1.94", "Pt 1.47 -3.17 -1.94", "Pt -2.87 -0.76 -1.96", "Pt 2.87 -0.76 -1.95", "Pt 0.00 -0.74 -2.17", "Pt 0.01 4.10 -1.91"]}, "heaped": {"shape": "three-dimensional", "raised_atoms": 1, "distances_between_neighbours_ang": [2.45, 2.46, 2.6, 2.6, 2.62, 2.72], "each_atom's_nearest_in_the_slab_ang": ["Pt 4.25", "Pt 2.59, Pt 2.61, Pt 2.62", "Pt 2.59, Pt 2.61, Pt 2.62", "Pt 2.61, Pt 2.61, Pt 2.65"], "heights_over_the_clean_slab's_highest_atom_but_H_ang": [4.01, 2.02, 2.02, 2.05], "largest_move_of_a_slab_atom_but_H_ang": 0.13, "bader_charge_e": 0.62, "atoms'_Hirshfeld_moments_muB": [1.6, 1.4, 1.4, 1.4], "moment_of_the_cell_muB": 10.3, "work_function_eV": 4.64, "binding_within_the_cluster_lifted_off_and_frozen_eV": 9.15, "binding_of_that_frozen_cluster_to_the_slab_eV": 8.75, "distance_to_its_periodic_image_ang": 8.4, "atoms_from_its_middle_ang": ["Rh -0.17 0.10 1.48", "Rh -1.26 -0.84 -0.50", "Rh 0.10 1.52 -0.50", "Rh 1.33 -0.77 -0.47"], "nearest_slab_atoms_ang": ["Pt 0.06 -1.73 -2.54", "Pt 1.53 0.81 -2.54", "Pt 0.05 3.25 -2.45", "Pt -2.79 -1.66 -2.45", "Pt -1.44 0.83 -2.51", "Pt 2.88 -1.66 -2.44"]}}, "lone_adatom": {"binding_against_the_free_atom_eV": {"r²SCAN+rVV10": 4.17, "RPBE": 3.6, "PBEsol": 4.8}, "in_r²SCAN+rVV10": {"each_atom's_nearest_in_the_slab_ang": ["Pt 2.48, Pt 2.48, Pt 2.50"], "heights_over_the_clean_slab's_highest_atom_but_H_ang": [1.82], "largest_move_of_a_slab_atom_but_H_ang": 0.16, "bader_charge_e": 0.27, "atoms'_Hirshfeld_moments_muB": [1.2], "moment_of_the_cell_muB": 6.1, "work_function_eV": 5.19}}, "free_atom's_unpaired_electrons": {"r²SCAN+rVV10": 3.0, "RPBE": 3.0, "PBEsol": 3.0}, "bulk_metal_cohesive_energy_eV": {"r²SCAN+rVV10": 5.79, "RPBE": 4.99, "PBEsol": 6.68}, "clean_slab_in_r²SCAN+rVV10": {"work_function_eV": 5.83}, "other_runs": "Those of the lone adatom, the clean slab and the other references are in this pair's record of two atoms, and each smaller cluster's in its own.", "notes_on_the_results": {"doubts": ["Under the lone adatom, the slab's own moment changed by +5 μB in r²SCAN+rVV10.", "Under the flat cluster of 3, the slab's own moment changed by +6 μB in r²SCAN+rVV10.", "Under the heaped cluster of 3, the slab's own moment changed by +8 μB in r²SCAN+rVV10.", "Under the flat cluster, the slab's own moment changed by +10 μB in r²SCAN+rVV10.", "The program questioned the state or energy of the flat cluster of 3 in r²SCAN+rVV10 (unconfirmed_state), the heaped cluster in r²SCAN+rVV10 (unconfirmed_state) and the clean slab in r²SCAN+rVV10 (unconfirmed_nonmagnetic_state)."]}, "run_times": ["search for a cluster's structures on the learned potential PET-MAD-S v1.6.0 (68 atoms): 338 s on 8 vCPUs (AMD EPYC).", "search for a cluster's structures on the learned potential PET-OMat-S v1.0.0 (68 atoms): 180 s on 8 vCPUs (AMD EPYC).", "r²SCAN+rVV10 points of a first look at a cluster (first steps chosen on PET-MAD-S v1.6.0, corrected to them), in the DFT code, 5 runs (68 atoms): 427 to 577 s each on 8 vCPUs (AMD EPYC, Intel Xeon).", "r²SCAN+rVV10 points of a first look at a cluster (first steps chosen on PET-OMat-S v1.0.0, corrected to them), in the DFT code, 7 runs (68 atoms): 220 to 448 s each on 8 vCPUs (AMD EPYC, Intel Xeon).", "r²SCAN+rVV10 points that relax a cluster (first steps chosen on PET-OMat-S v1.0.0, corrected to them), in the DFT code, 3 runs (68 atoms): 183 to 772 s each on 8 vCPUs (AMD EPYC, Intel Xeon).", "r²SCAN+rVV10 points that relax a cluster (first steps chosen on PET-MAD-S v1.6.0, corrected to them), in the DFT code (68 atoms): 565 s on 8 vCPUs (Intel Xeon).", "r²SCAN+rVV10 points that relax a cluster, with the search for lower states (first steps chosen on PET-MAD-S v1.6.0, corrected to them), in the DFT code, 2 runs (68 atoms): 1,285 to 1,331 s each on 16 vCPUs (Intel Xeon).", "r²SCAN+rVV10 points that relax a cluster, with the search for lower states (first steps chosen on PET-OMat-S v1.0.0, corrected to them), in the DFT code (68 atoms): 1,684 s on 16 vCPUs (AMD EPYC).", "RPBE points that relax a cluster, with the search for lower states (first steps chosen on PET-MAD-S v1.6.0, corrected to them), in the DFT code (68 atoms): 547 s on 16 vCPUs (AMD EPYC).", "PBEsol points that relax a cluster, with the search for lower states (first steps chosen on PET-MAD-S v1.6.0, corrected to them), in the DFT code (68 atoms): 451 s on 16 vCPUs (AMD EPYC).", "r²SCAN+rVV10 single points of a cluster lifted off its slab, with the search for lower states, in the DFT code, 2 runs (4 atoms): 333 to 394 s each on 8 vCPUs (AMD EPYC).", "RPBE points that relax a cluster, with the search for lower states (first steps chosen on PET-OMat-S v1.0.0, corrected to them), in the DFT code (68 atoms): 359 s on 16 vCPUs (AMD EPYC).", "PBEsol points that relax a cluster, with the search for lower states (first steps chosen on PET-OMat-S v1.0.0, corrected to them), in the DFT code (68 atoms): 485 s on 16 vCPUs (Intel Xeon)."]}